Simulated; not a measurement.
{"formula": "Ba5P8", "space_group": "C2/m", "property": "orbital make-up of the electronic states", "method": {"name": "r²SCAN+rVV10, with Löwdin's projections of the states", "program": "our DFT code", "known_error": "In our tests on 61 crystals, our DFT code and VASP agreed within 0.05 eV on a centre and 1 point on a share nine times in ten, but another choice of orbitals often changes a share by 10 to 60% of itself, and typically moves a centre by 0.1 eV, or by 0.3 for an early metal's d and 0.7 for a metal's p."}, "notes": ["Our DFT code projects the states on free atoms' orbitals, made orthogonal by Löwdin's method, and our own script averages over energy, so counts and shares are approximate.", "A shell's centre is the mean energy of the middle 80% of its filled states, over all its element's atoms, and its marks are the means around their 10% and 90% points. Its count includes its share of the bonds, so a formally empty shell has one too.", "Energies are from the valence-band top, and states are counted down to −17 eV. A shell may have gaps between its marks, so its centre is a mean and needn't be a level. Weight in a distant band can pull a mark far out, and the centre too.", "The shares of the highest filled and the lowest empty state are means over any states that are degenerate with them. Those within 0.3 eV can differ, since a flatter band nearby can outweigh that state.", "The rest of the states lies in shells that aren't named, such as most elements' outer s, or in no orbital, as between the atoms. Most metals' empty p shells aren't projected on, so their neighbours' counts and shares take in part of that weight.", "The empty d shell of Ba is projected on for the shares, and not for the counts.", "The d shell of Ba is wide enough to take in part of the neighbours' states, so its weight in the filled states can be too high.", "These states are calculated without spin–orbit coupling, which would split Ba 5p."], "caution": "The crystal's structure or ground state is in some doubt; see the notes after the results.", "structure": {"cell": {"a": 7.588, "b": 12.985, "c": 8.203, "beta": 108.06}, "sites": [["Ba", "2a", 0, 0, 0], ["Ba", "4g", 0, 0.3225, 0], ["Ba", "4h", 0, 0.1645, 0.5], ["P", "4i", 0.3016, 0, 0.7364], ["P", "4i", 0.4481, 0, 0.3416], ["P", "8j", 0.216, 0.359, 0.7292]], "relaxed_in": "r²SCAN+rVV10", "starting_structure": "a guess, made by putting other elements into another crystal's structure, and relaxing or resizing it with learned potentials"}, "values": {"filled_shells": {"Ba 5p": {"electrons_per_atom": 6.0, "centre_eV": -12.88, "lower_mark_eV": -13.4, "upper_mark_eV": -12.1}, "P 3p": {"electrons_per_atom": 4.1, "centre_eV": -2.15, "lower_mark_eV": -7.6, "upper_mark_eV": -0.4}}, "shares_within_0.3_eV_of_the_valence_band_top_percent": {"P 3p": 80, "Ba 5d": 15, "the rest": 5}, "shares_within_0.3_eV_of_the_conduction_band_bottom_percent": {"Ba 5d": 63, "P 3p": 20, "the rest": 17}, "shares_of_the_highest_filled_state_percent": {"P 3p": 86, "Ba 5d": 10, "the rest": 4}, "shares_of_the_lowest_empty_state_percent": {"Ba 5d": 40, "P 3p": 21, "the rest": 39}}, "ground_state": {"method": "r²SCAN+rVV10", "program": "our DFT code", "energy_above_hull_meV_per_atom": 89, "magnetic_order": "none"}, "notes_on_the_results": {"notes": ["The highest energy at which Ba 5p holds most of the states is −12.50 eV, and the next band begins 0.15 eV above that.", "The remaining notes are on the crystal's structure and ground state.", "At its size, the gap in r²SCAN+rVV10 is typically 20 to 40% too narrow, by our tests, and can be under half the real one."]}, "run_times": {"this_property": ["Our DFT code, r²SCAN+rVV10 single point with density of states, 2 runs (13 atoms, 4×4×4 k-mesh, 567-point k-mesh for the density of states): 29 to 30 s each on 16 vCPUs (AMD EPYC).", "Of these, the runs added for the analysis of the shells (methods run: r²SCAN+rVV10) used 8.0 vCPU-minutes.", "Of these, the runs added for the analysis of the band edges (methods run: r²SCAN+rVV10) used 7.7 vCPU-minutes.", "A calculation may also rest on runs that weren't added for it."]}}